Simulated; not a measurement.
{"material": "I-42m Cu₂ZnGeSe₄(001) on I-42m Ag₂ZnSnS₄(001)", "family": "junctions of semiconductors and insulators", "design": {"substrate": "Ag2ZnSnS4", "film": "Cu2ZnGeSe4", "fit": 1}, "method": "One abrupt interface between two stoichiometric slabs in vacuum, at 0 K, with the film strained to the substrate. Indices are on the axes of each space group's standard setting. Each crystal was relaxed beforehand in r²SCAN+rVV10 in VASP. The learned potential PET-MAD ranked its faces and endings, and with D3 chose the arrangement, and but for magnetic metals and some other magnets set the film's thinning and inner displacements and each slab's far face, which DFT holds as they are. r²SCAN+rVV10 in our DFT code (PAW, 480 eV, dipole correction) relaxed up to 6 Å on each side of the interface, and the same atoms of each slab alone, for up to three pairs of endings. The values are those of the pair with the highest work of separation less the cost of its two cuts, which is the potential's less what the bare slabs gain in DFT. Band edges are those of the unstrained bulk crystals in HSE06, plus any spin–orbit shift from r²SCAN in VASP, lined up by the atoms' potentials in each slab's middle, and followed to the interface along any field there.", "check_against_measurements": {"summary": "The valence offsets were compared with published measurements on 103 pairs, whatever face was measured, and the conduction offsets on 40, many of them derived from measured gaps. They were 0.91 and 0.93 eV off (root mean square). Half of the valence offsets were within 0.38 eV, but 19 missed by over 1 eV, and the worst by 3.9 eV. Sorted afterwards, those with a face that is said to be made neutral by a partly filled plane, or with a warning of a field, did no better than predicting no change, and those with a gap of over 6 eV were about 1.2 eV off. The work and the dipole are unchecked. About a fifth of the library was added after this comparison: most of its magnets, ordered alloys and semimetals, every crystal of over 24 atoms, and those with Pr, Nd or a noble gas.", "properties": {"valence offset": {"bar": "missed, with a mean error in a change of 0.92 eV, against a bar of 0.35 and 1.76 for predicting no change", "least_change_taken_as_resolved": "0.95 eV"}, "conduction offset": {"bar": "missed, with a mean error in a change of 0.70 eV, against a bar of 0.35 and 1.42 for predicting no change", "least_change_taken_as_resolved": "0.95 eV"}}}, "warnings": ["Nothing tests how far the two crystals would react in time, or whether this interface could be grown. Other faces, endings or oxygen contents can give very different values."], "caution": "Some of these results are doubtful; see the notes after them.", "substrate": {"formula": "Ag2ZnSnS4", "space_group": "I-42m", "lattice_lengths_A": [5.451, 5.451, 12.152], "face": "(001)", "cells_in_the_ending": 1, "outer_planes_before_relaxing": "Ag, S₂ at 1.6 Å (the cut goes through a plane of Ag₂, and leaves it partly filled, with Ag)", "on_the_relaxed_bare_face": "each element's outermost atom lies at a depth of 0.0 Å for Ag, 0.4 Å for S, 1.8 Å for Zn and 1.9 Å for Sn", "hse06_gap_eV": 1.32, "r2scan_rvv10_gap_without_spin_orbit_coupling_eV": 0.64, "spin_orbit_coupling_included": true, "bare_ionisation_energy_eV": 5.62, "bare_electron_affinity_eV": 4.29}, "film": {"formula": "Cu2ZnGeSe4", "space_group": "I-42m", "lattice_lengths_A": [5.562, 5.562, 11.136], "face": "(001)", "cells_in_the_ending": 1, "outer_planes_before_relaxing": "Cu, Se₂ at 1.3 Å, ZnGe at 2.8 Å (the cut goes through a plane of Cu₂, and leaves it partly filled, with Cu)", "on_the_relaxed_bare_face": "each element's outermost atom lies at a depth of 0.0 Å for Cu, 0.2 Å for Se, 1.7 Å for Zn and 1.7 Å for Ge", "note": "The lattice lengths are the unstrained crystal's, and the bare levels the strained film's.", "hse06_gap_eV": 0.8, "r2scan_rvv10_gap_without_spin_orbit_coupling_eV": 0.11, "spin_orbit_coupling_included": true, "bare_ionisation_energy_eV": 5.12, "bare_electron_affinity_eV": 4.32}, "fit": "1 cell of Cu₂ZnGeSe₄(001) on 1 of Ag₂ZnSnS₄(001), with [010] along [100], in 29.7 Å² and 64 atoms; the film is strained by −2.0% and −2.0% in the plane and +2.5% along its normal", "values": {"valence_offset_eV": 0.75, "conduction_offset_eV": 0.22, "work_of_separation_J_per_m2": 1.03, "shortest_distance_across_A": 2.28, "interface_dipole_eV": 0.25, "alignment": "staggered (type II), with the lower conduction edge in Ag₂ZnSnS₄ and the higher valence edge in Cu₂ZnGeSe₄"}, "standard_errors": {"valence_offset_eV": 0.2, "conduction_offset_eV": 0.2, "interface_dipole_eV": 0.2}, "definitions": {"valence_offset_eV": "The film's valence edge less the substrate's.", "conduction_offset_eV": "The film's conduction edge less the substrate's.", "work_of_separation_J_per_m2": "The energy to part the interface into two relaxed slabs, with the film still strained.", "shortest_distance_across_A": "The shortest distance between an atom of the substrate and one of the film.", "interface_dipole_eV": "How far joining raises the film's levels against the substrate's, from where a common vacuum level puts them.", "standard_errors": "Rough allowances for tied endings, a field in a slab, charge in r²SCAN's bands or a semimetal's gap on the k-mesh. They aren't statistical, and leave out the method's own error."}, "search": ["the learned potential PET-MAD, with D3's dispersion, relaxed 32 placings, and has a work of separation of 1.07 J/m² for this one", "Ag₂ZnSnS₄ ends, before relaxing and in one cell of its face, in Ag, S₂ at 1.6 Å (the cut goes through a plane of Ag₂, and leaves it partly filled, with Ag)", "Cu₂ZnGeSe₄ ends, before relaxing and in one cell of its face, in Cu, Se₂ at 1.3 Å, ZnGe at 2.8 Å (the cut goes through a plane of Cu₂, and leaves it partly filled, with Cu)"], "other_endings": [], "bonding": "shortest distance across 2.28 Å (Cu–S, the film's atom first); contacts within 1.17 times their covalent radii and 0.7 Å of both atoms' shortest: Cu–S 6.7 per nm² at 2.28 Å, Se–Ag 6.7 per nm² at 2.58–2.59 Å", "structure": {"cell_A": [[5.451, 0.0, 0.0], [0.0, 5.451, 0.0], [0.0, 0.0, 60.48]], "symbols": "Ag S S Zn Sn S S Ag Ag S S Zn Sn S S Ag Ag S S Zn Sn S S Ag Ag S S Zn Sn S S Ag Cu Se Se Zn Ge Se Se Cu Cu Se Se Zn Ge Se Se Cu Cu Se Se Zn Ge Se Se Cu Cu Se Se Zn Ge Se Se Cu", "substrate_atoms": 32, "positions_from_the_learned_potential_A": [[2.72, 0.0, 7.85], [1.13, 1.62, 8.26], [4.31, 3.84, 8.26], [2.72, 2.73, 9.65], [5.45, 0.0, 9.71], [4.03, 1.4, 11.1], [1.42, 4.07, 11.1], [0.0, 2.73, 12.74], [2.73, 0.0, 12.74], [4.12, 4.12, 14.38], [1.33, 1.33, 14.38], [0.0, 0.0, 15.78], [2.73, 2.73, 15.78], [1.33, 4.12, 17.18], [4.12, 1.33, 17.18], [2.73, 0.0, 18.82], [0.0, 2.73, 18.82], [1.4, 1.4, 20.45], [4.05, 4.05, 20.45], [2.73, 2.73, 21.85], [0.0, 0.0, 21.85], [4.05, 1.4, 23.25], [1.4, 4.05, 23.25], [0.0, 2.73, 24.89], [2.73, 0.0, 24.89], [4.14, 4.12, 26.55], [1.3, 1.32, 26.55], [5.44, 5.44, 27.96], [2.72, 2.72, 27.92], [1.42, 4.2, 29.36], [4.02, 1.24, 29.36], [0.01, 2.71, 30.74], [0.0, 2.68, 52.63], [3.84, 1.19, 52.4], [1.6, 4.18, 52.4], [0.0, 5.42, 50.98], [2.73, 2.69, 50.9], [1.37, 1.35, 49.45], [4.08, 4.03, 49.45], [2.73, 5.42, 48.07], [0.0, 2.7, 48.07], [1.34, 4.08, 46.68], [4.12, 1.31, 46.68], [2.73, 2.7, 45.21], [0.0, 5.42, 45.21], [4.11, 4.08, 43.75], [1.34, 1.31, 43.75], [0.0, 2.7, 42.36], [2.73, 5.42, 42.36], [4.07, 1.35, 40.97], [1.39, 4.04, 40.97], [0.0, 5.42, 39.51], [2.73, 2.7, 39.5], [1.39, 1.36, 38.04], [4.07, 4.04, 38.04], [2.73, 5.43, 36.63], [0.0, 2.7, 36.65], [1.32, 4.08, 35.26], [4.12, 1.32, 35.26], [2.72, 2.71, 33.8], [5.45, 5.43, 33.78], [4.03, 4.16, 32.35], [1.42, 1.25, 32.35], [2.73, 5.44, 30.75]], "relaxed_positions_A": [[2.72, 0.0, 7.85], [1.13, 1.62, 8.26], [4.31, 3.84, 8.26], [2.72, 2.73, 9.65], [5.45, 0.0, 9.71], [4.03, 1.4, 11.1], [1.42, 4.07, 11.1], [0.0, 2.73, 12.74], [2.73, 0.0, 12.74], [4.12, 4.12, 14.38], [1.33, 1.33, 14.38], [0.0, 0.0, 15.78], [2.73, 2.73, 15.78], [1.33, 4.12, 17.18], [4.12, 1.33, 17.18], [2.73, 0.0, 18.82], [0.0, 2.73, 18.82], [1.4, 1.4, 20.45], [4.05, 4.05, 20.45], [2.73, 2.73, 21.85], [0.0, 0.0, 21.85], [4.05, 1.4, 23.25], [1.4, 4.05, 23.25], [0.0, 2.73, 24.89], [2.73, 0.0, 24.89], [4.14, 4.11, 26.54], [1.3, 1.32, 26.54], [5.45, 5.44, 27.96], [2.72, 2.72, 27.92], [1.42, 4.2, 29.35], [4.02, 1.24, 29.35], [0.01, 2.71, 30.74], [-0.0, 2.69, 52.61], [3.84, 1.2, 52.38], [1.6, 4.19, 52.38], [-0.0, 5.42, 50.96], [2.73, 2.7, 50.88], [1.37, 1.36, 49.43], [4.08, 4.04, 49.43], [2.73, 5.43, 48.05], [-0.0, 2.7, 48.05], [1.34, 4.08, 46.66], [4.11, 1.32, 46.66], [2.73, 2.7, 45.19], [0.0, 5.43, 45.19], [4.11, 4.09, 43.73], [1.34, 1.32, 43.73], [0.0, 2.7, 42.34], [2.72, 5.43, 42.34], [4.07, 1.36, 40.95], [1.39, 4.04, 40.95], [0.0, 5.43, 39.49], [2.73, 2.7, 39.48], [1.38, 1.36, 38.02], [4.07, 4.04, 38.02], [2.73, 5.43, 36.62], [0.0, 2.7, 36.65], [1.32, 4.09, 35.25], [4.13, 1.33, 35.25], [2.72, 2.71, 33.8], [5.45, 5.43, 33.77], [4.03, 4.16, 32.34], [1.42, 1.25, 32.34], [2.73, 5.44, 30.75]], "largest_force_eV_per_A": 0.026}, "notes_on_the_results": {"known_limit": "Our DFT code often warns that a k-mesh, which is shifted off Γ, lacks the crystal's symmetry. For 107 bulk crystals with that warning, the HSE06 gaps were within 0.1 eV of VASP's. Its effect on the slabs is untested. ", "warnings": ["Ag₂ZnSnS₄'s bare levels, and so the dipole, are those of its partly filled plane, and may be far from a real surface's. So may the line-up, where the crystals hardly bond.", "Cu₂ZnGeSe₄'s bare levels, and so the dipole, are those of its partly filled plane, and may be far from a real surface's. So may the line-up, where the crystals hardly bond.", "In r²SCAN's narrower gaps the two crystals' bands overlap, so charge that passes between them may make the offsets too small."]}, "run_times": ["structure search with the learned potential PET-MAD and D3 (64 atoms): 133 s on 16 vCPUs (AMD EPYC).", "r²SCAN+rVV10 potentials and edges of a bulk crystal in our DFT code, 2 runs (8 atoms): 5 to 9 s each on 16 vCPUs (AMD EPYC, Intel Xeon).", "HSE06 band edges of a bulk crystal in our DFT code, 2 runs (8 atoms): 12 s each on 16 vCPUs (AMD EPYC).", "r²SCAN+rVV10 relaxation of a slab in our DFT code, 3 runs (32 to 64 atoms): 34 to 182 s each on 16 vCPUs (Intel Xeon).", "r²SCAN+rVV10 single point of a slab in our DFT code, 3 runs (32 to 64 atoms): 18 to 78 s each on 16 vCPUs (Intel Xeon)."]}